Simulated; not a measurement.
{"formula": "Gd2Ir2Cu", "space_group": "Immm", "property": "orbital make-up of the electronic states", "method": {"name": "r²SCAN, with Löwdin's projections of the states", "program": "our DFT code", "known_error": "In our tests on 61 crystals, our DFT code and VASP agreed within 0.05 eV on a centre and 1 point on a share nine times in ten, but another choice of orbitals often changes a share by 10 to 60% of itself, and typically moves a centre by 0.1 eV, or by 0.3 for an early metal's d and 0.7 for a metal's p."}, "notes": ["Our DFT code projects the states on free atoms' orbitals, made orthogonal by Löwdin's method, and our own script averages over energy, so counts and shares are approximate.", "A shell's centre is the mean energy of the middle 80% of its filled states, over all its element's atoms, and its marks are the means around their 10% and 90% points. Its count includes its share of the bonds, so a formally empty shell has one too.", "r²SCAN puts Gd's filled 4f states about 3 eV too high, and its empty ones too low.", "Energies are from the Fermi level, and states are counted down to −12 eV, or −17 for Gd 5d. A shell may have gaps between its marks, so its centre is a mean and needn't be a level. Weight in a distant band can pull a mark far out, and the centre too.", "Densities of states are of both spins, and are converged to about 5%, except beside narrow peaks and in dips. Those at the Fermi level are averaged over about 0.1 eV, so beside a steep edge they take in its tail.", "The rest of the states lies in shells that aren't named, such as most elements' outer s, or in no orbital, as between the atoms. Most metals' empty p shells aren't projected on, so their neighbours' counts and shares take in part of that weight.", "The d shell of Gd is wide enough to take in part of the neighbours' states, so its weight in the filled states and at the Fermi level can be too high.", "These states are calculated without spin–orbit coupling, which would split Gd 4f and Ir 5d.", "The remaining notes are on the crystal's structure and ground state.", "r²SCAN can choose the wrong magnetic order in a metal."], "values": {"filled_shells": {"Gd 5d": {"electrons_per_atom": 2.1, "centre_eV": -2.82, "lower_mark_eV": -4.8, "upper_mark_eV": -0.6}, "Gd 4f": {"electrons_per_atom": 7.1, "centre_eV": -4.98, "lower_mark_eV": -5.1, "upper_mark_eV": -4.8}, "Ir 5d": {"electrons_per_atom": 8.1, "centre_eV": -2.6, "lower_mark_eV": -4.2, "upper_mark_eV": -0.9}, "Cu 3d": {"electrons_per_atom": 9.7, "centre_eV": -2.87, "lower_mark_eV": -3.9, "upper_mark_eV": -1.5}}, "states_at_the_fermi_level_per_eV_per_atom": 0.54, "mean_states_per_eV_per_atom_in_ranges_from_the_fermi_level": {"−1.5 to 0 eV": 0.78, "−0.3 to 0 eV": 0.58, "0 to 0.3 eV": 0.54, "0 to 1.5 eV": 0.67}, "shares_at_the_fermi_level_percent": {"Gd 5d": 35, "Ir 5d": 34, "Cu 3d": 7, "Gd 4f": 1, "the rest": 22}, "states_at_the_fermi_level_per_eV_per_atom_of_its_element": {"Gd 5d": 0.48, "Gd 4f": 0.019, "Ir 5d": 0.46, "Cu 3d": 0.19}}, "structure": {"cell": {"a": 4.199, "b": 5.697, "c": 8.258}, "sites": [["Gd", "4i", 0, 0, 0.2969], ["Ir", "4g", 0, 0.2654, 0], ["Cu", "2b", 0, 0.5, 0.5]], "relaxed_in": "r²SCAN", "starting_structure": "a guess, made by putting other elements into another crystal's structure, and relaxing or resizing it with learned potentials"}, "ground_state": {"method": "r²SCAN", "program": "our DFT code", "energy_above_hull_meV_per_atom": 0, "magnetic_order": "ferromagnetic"}, "notes_on_the_results": {"notes": ["Within 1.5 eV of the Fermi level the density of states, per eV and atom and averaged over about 0.1 eV, is highest (1.15) at −1.20 eV. Within 1.5 eV of the Fermi level it is lowest (0.52) at +0.10 eV."]}, "run_times": {"this_property": ["Our DFT code, r²SCAN single point with density of states (5 atoms, 11×11×11 k-mesh, 19×19×19 k-mesh for the density of states, spin-polarised): 2.4 min on 16 vCPUs (Intel Xeon)."]}}